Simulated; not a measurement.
{"material": "P-3m1 PtS₂(0001) on R-3m TlBiS₂(0001)", "family": "junctions of semiconductors and insulators", "design": {"substrate": "TlBiS2", "film": "PtS2", "fit": 1}, "method": "One abrupt interface between two stoichiometric slabs in vacuum, at 0 K, with the film strained to the substrate. Indices are on the axes of each space group's standard setting. Each crystal was relaxed beforehand in r²SCAN+rVV10 in VASP. The learned potential PET-MAD ranked its faces and endings, and with D3 chose the arrangement, and but for magnetic metals and some other magnets set the film's thinning and inner displacements and each slab's far face, which DFT holds as they are. r²SCAN+rVV10 in our DFT code (PAW, 480 eV, dipole correction) relaxed up to 6 Å on each side of the interface, and the same atoms of each slab alone, for up to three pairs of endings. The values are those of the pair with the highest work of separation less the cost of its two cuts, which is the potential's less what the bare slabs gain in DFT. Band edges are those of the unstrained bulk crystals in HSE06, plus any spin–orbit shift, lined up by the atoms' potentials in each slab's middle, and followed to the interface along any field there. The spin–orbit shifts of TlBiS₂ are HSE06's own, on that build. They're how far the whole zone's edges move, against the mean potential, when the coupling is turned on. The spin–orbit shifts of PtS₂ are from r²SCAN in VASP.", "check_against_measurements": {"summary": "The valence offsets were compared with published measurements on 103 pairs, whatever face was measured, and the conduction offsets on 40, many of them derived from measured gaps. They were 0.91 and 0.93 eV off (root mean square). Half of the valence offsets were within 0.38 eV, but 19 missed by over 1 eV, and the worst by 3.9 eV. Sorted afterwards, those with a face that is said to be made neutral by a partly filled plane, or with a warning of a field, did no better than predicting no change, and those with a gap of over 6 eV were about 1.2 eV off. The work and the dipole are unchecked. About a fifth of the library was added after this comparison: most of its magnets, ordered alloys and semimetals, every crystal of over 24 atoms, and those with Pr, Nd or a noble gas.", "properties": {"valence offset": {"bar": "missed, with a mean error in a change of 0.92 eV, against a bar of 0.35 and 1.76 for predicting no change", "least_change_taken_as_resolved": "0.95 eV"}, "conduction offset": {"bar": "missed, with a mean error in a change of 0.70 eV, against a bar of 0.35 and 1.42 for predicting no change", "least_change_taken_as_resolved": "0.95 eV"}}}, "known_limit": "Our DFT code often warns that a k-mesh, which is shifted off Γ, lacks the crystal's symmetry. For 107 bulk crystals with that warning, the HSE06 gaps were within 0.1 eV of VASP's. Its effect on the slabs is untested.", "warnings": ["Nothing tests how far the two crystals would react in time, or whether this interface could be grown. Other faces, endings or oxygen contents can give very different values."], "caution": "Some of these results are doubtful; see the notes after them.", "substrate": {"formula": "TlBiS2", "space_group": "R-3m", "lattice_lengths_A": [4.101, 4.101, 22.053], "face": "(0001)", "cells_in_the_ending": 2, "outer_planes_before_relaxing": "Tl, S₂ at 2.1 Å", "on_the_relaxed_bare_face": "each element's outermost atom lies at a depth of 0.0 Å for Tl, 1.8 Å for S and 3.3 Å for Bi", "hse06_gap_eV": 0.23, "r2scan_rvv10_gap_without_spin_orbit_coupling_eV": 0.58, "spin_orbit_coupling_included": true, "bare_ionisation_energy_eV": 4.28, "bare_electron_affinity_eV": 4.05}, "film": {"formula": "PtS2", "space_group": "P-3m1", "lattice_lengths_A": [3.556, 3.556, 5.094], "face": "(0001)", "cells_in_the_ending": 1, "outer_planes_before_relaxing": "S, Pt at 1.2 Å, S at 2.5 Å", "on_the_relaxed_bare_face": "each element's outermost atom lies at a depth of 0.0 Å for S and 1.2 Å for Pt", "note": "The lattice lengths are the unstrained crystal's, and the bare levels the strained film's.", "hse06_gap_eV": 1.2, "r2scan_rvv10_gap_without_spin_orbit_coupling_eV": 0.73, "spin_orbit_coupling_included": true, "bare_ionisation_energy_eV": 5.97, "bare_electron_affinity_eV": 4.78}, "fit": "8 cells of PtS₂(0001) on 6 of TlBiS₂(0001), with [11-20] along [1-100], in 87.4 Å² and 192 atoms; the film is strained by −0.1% and −0.1% in the plane and +0.2% along its normal", "values": {"valence_offset_eV": -1.11, "conduction_offset_eV": -0.14, "work_of_separation_J_per_m2": 0.21, "shortest_distance_across_A": 3.22, "interface_dipole_eV": 0.59, "alignment": "between types I and II, as the two conduction edges are nearly level"}, "standard_errors": {"valence_offset_eV": 0.2, "conduction_offset_eV": 0.2, "interface_dipole_eV": 0.2}, "definitions": {"valence_offset_eV": "The film's valence edge less the substrate's.", "conduction_offset_eV": "The film's conduction edge less the substrate's.", "work_of_separation_J_per_m2": "The energy to part the interface into two relaxed slabs, with the film still strained.", "shortest_distance_across_A": "The shortest distance between an atom of the substrate and one of the film.", "interface_dipole_eV": "How far joining raises the film's levels against the substrate's, from where a common vacuum level puts them.", "standard_errors": "Rough allowances for tied endings, a field in a slab, charge in r²SCAN's bands or a semimetal's gap on the k-mesh. They aren't statistical, and leave out the method's own error."}, "search": ["the learned potential PET-MAD, with D3's dispersion, relaxed 32 placings, and has a work of separation of 0.31 J/m² for this one", "TlBiS₂(0001) is made neutral by a partly filled outer plane, and ends, before relaxing and in 2 cells of its face, in Tl, S₂ at 2.1 Å", "PtS₂ ends, before relaxing and in one cell of its face, in S, Pt at 1.2 Å, S at 2.5 Å"], "other_endings": [], "bonding": "shortest distance across 3.22 Å (S–Tl, the film's atom first); contacts within 1.17 times their covalent radii and 0.7 Å of both atoms' shortest: none", "structure": {"cell_A": [[-6.151, -3.551, 0.0], [6.151, -10.653, 0.0], [0.0, 0.0, 60.48]], "symbols": "Tl S S Bi Bi S S Tl Tl S S Bi Bi S S Tl Tl S S Bi Bi S S Tl Tl S S Bi Bi S S Tl Tl S S Bi Bi S S Tl Tl S S Bi Bi S S Tl Tl S S Bi Bi S S Tl Tl S S Bi Bi S S Tl Tl S S Bi Bi S S Tl S Pt S S Pt S S Pt S S Pt S S Pt S S Pt S S Pt S S Pt S S Pt S S Pt S S Pt S S Pt S S Pt S S Pt S S Pt S S Pt S S Pt S S Pt S S Pt S S Pt S S Pt S S Pt S S Pt S S Pt S S Pt S S Pt S S Pt S S Pt S S Pt S S Pt S S Pt S S Pt S S Pt S S Pt S S Pt S S Pt S S Pt S S Pt S S Pt S S Pt S", "substrate_atoms": 72, "positions_from_the_learned_potential_A": [[-0.05, -7.13, 6.55], [-2.0, -8.25, 8.45], [-0.07, -4.77, 8.39], [2.04, -5.92, 9.99], [-2.07, -5.92, 9.98], [0.07, -7.06, 11.57], [1.98, -3.59, 11.53], [-0.0, -4.73, 13.67], [-2.05, -8.29, 13.67], [-2.05, -5.92, 15.77], [2.05, -5.92, 15.77], [-4.1, -7.1, 17.34], [-0.0, -7.1, 17.34], [0.0, -4.73, 18.91], [-2.05, -8.29, 18.91], [2.05, -5.92, 21.02], [-2.05, -5.92, 21.02], [-0.02, -7.12, 22.99], [-4.06, -7.08, 22.99], [-2.04, -8.26, 24.63], [0.02, -4.71, 24.59], [2.06, -5.9, 26.1], [-2.01, -5.88, 26.15], [0.15, -6.88, 28.14], [-2.1, -3.58, 6.55], [-4.05, -4.7, 8.45], [4.03, -11.87, 8.39], [-0.01, -2.37, 9.99], [2.03, -13.03, 9.98], [-1.99, -3.51, 11.57], [6.08, -10.69, 11.53], [-2.05, -1.18, 13.67], [-4.1, -4.73, 13.67], [-4.1, -2.37, 15.77], [-0.0, -2.37, 15.77], [-6.15, -3.55, 17.34], [-2.05, -3.55, 17.34], [-2.05, -1.18, 18.91], [-4.1, -4.73, 18.91], [-0.0, -2.37, 21.02], [-4.1, -2.37, 21.02], [-2.08, -3.56, 22.98], [0.02, -14.14, 23.05], [-4.08, -4.73, 24.63], [4.1, -11.81, 24.65], [0.0, -2.37, 26.11], [-4.05, -2.4, 26.17], [-1.85, -3.45, 28.16], [2.0, -10.69, 6.55], [0.05, -11.8, 8.45], [1.98, -8.32, 8.39], [4.09, -9.47, 9.99], [-0.02, -9.48, 9.98], [2.12, -10.61, 11.57], [4.03, -7.14, 11.53], [2.05, -8.29, 13.67], [-0.0, -11.84, 13.67], [-0.0, -9.47, 15.77], [4.1, -9.47, 15.77], [-2.05, -10.65, 17.34], [2.05, -10.65, 17.34], [2.05, -8.29, 18.91], [0.0, -11.84, 18.91], [4.1, -9.47, 21.02], [-0.0, -9.47, 21.02], [1.98, -10.69, 23.04], [-2.0, -10.65, 23.05], [-0.05, -11.86, 24.65], [2.07, -8.29, 24.66], [4.02, -9.52, 26.2], [0.0, -9.39, 26.2], [1.68, -10.89, 28.19], [-1.39, -6.4, 53.93], [0.66, -6.41, 52.69], [-0.36, -4.63, 51.47], [-1.38, -6.39, 48.84], [0.67, -6.39, 47.61], [-0.36, -4.62, 46.38], [-1.38, -6.39, 43.73], [0.67, -6.39, 42.5], [-0.36, -4.62, 41.27], [-1.38, -6.39, 38.62], [0.67, -6.39, 37.4], [-0.36, -4.62, 36.17], [-1.39, -6.4, 33.48], [0.67, -6.41, 32.27], [-0.35, -4.65, 31.02], [-1.39, -2.85, 53.93], [0.66, -2.85, 52.69], [-0.36, -1.08, 51.47], [-1.38, -2.84, 48.84], [0.67, -2.84, 47.61], [-0.36, -1.07, 46.38], [-1.38, -2.84, 43.73], [0.67, -2.84, 42.5], [-0.36, -1.07, 41.27], [-1.38, -2.84, 38.62], [0.67, -2.84, 37.4], [-0.36, -1.07, 36.17], [-1.37, -2.86, 33.48], [0.67, -2.86, 32.24], [-0.36, -1.08, 31.01], [1.69, -4.63, 53.93], [-2.41, -8.18, 52.69], [-3.44, -6.4, 51.47], [1.69, -4.62, 48.84], [-2.41, -8.17, 47.61], [-3.43, -6.4, 46.38], [1.69, -4.62, 43.73], [-2.41, -8.17, 42.5], [-3.43, -6.4, 41.27], [1.69, -4.62, 38.62], [-2.41, -8.17, 37.4], [-3.43, -6.4, 36.17], [1.69, -4.62, 33.48], [-2.41, -8.18, 32.26], [-3.42, -6.41, 31.0], [-4.46, -4.63, 53.93], [-2.41, -4.63, 52.69], [-3.44, -2.85, 51.47], [-4.46, -4.62, 48.84], [-2.41, -4.62, 47.61], [-3.43, -2.84, 46.38], [-4.46, -4.62, 43.73], [-2.41, -4.62, 42.5], [-3.43, -2.84, 41.27], [-4.46, -4.62, 38.62], [-2.41, -4.62, 37.4], [-3.43, -2.84, 36.17], [-4.46, -4.64, 33.47], [-2.41, -4.63, 32.25], [-3.45, -2.84, 31.03], [1.69, -11.73, 53.93], [3.74, -11.73, 52.69], [2.71, -9.96, 51.47], [1.69, -11.72, 48.84], [3.74, -11.72, 47.61], [2.72, -9.95, 46.38], [1.69, -11.72, 43.73], [3.74, -11.72, 42.5], [2.72, -9.95, 41.27], [1.69, -11.72, 38.62], [3.74, -11.72, 37.4], [2.72, -9.95, 36.17], [1.7, -11.75, 33.51], [3.75, -11.73, 32.27], [2.73, -9.94, 31.08], [1.69, -8.18, 53.93], [3.74, -8.18, 52.69], [2.71, -6.4, 51.47], [1.69, -8.17, 48.84], [3.74, -8.17, 47.61], [2.72, -6.4, 46.38], [1.69, -8.17, 43.73], [3.74, -8.17, 42.5], [2.72, -6.4, 41.27], [1.69, -8.17, 38.62], [3.74, -8.17, 37.4], [2.72, -6.4, 36.17], [1.7, -8.17, 33.51], [3.75, -8.17, 32.29], [2.72, -6.42, 31.03], [4.76, -9.96, 53.93], [0.66, -13.51, 52.69], [-0.36, -11.73, 51.47], [4.77, -9.94, 48.84], [0.67, -13.5, 47.61], [-0.36, -11.72, 46.38], [4.77, -9.94, 43.73], [0.67, -13.5, 42.5], [-0.36, -11.72, 41.27], [4.77, -9.94, 38.62], [0.67, -13.5, 37.4], [-0.36, -11.72, 36.17], [4.78, -9.96, 33.5], [0.67, -13.51, 32.26], [-0.35, -11.72, 31.04], [-1.39, -9.96, 53.93], [0.66, -9.96, 52.69], [-0.36, -8.18, 51.47], [-1.38, -9.94, 48.84], [0.67, -9.94, 47.61], [-0.36, -8.17, 46.38], [-1.38, -9.94, 43.73], [0.67, -9.94, 42.5], [-0.36, -8.17, 41.27], [-1.38, -9.94, 38.62], [0.67, -9.94, 37.4], [-0.36, -8.17, 36.17], [-1.38, -9.94, 33.51], [0.68, -9.96, 32.3], [-0.35, -8.21, 31.07]], "relaxed_positions_A": [[-0.05, -7.13, 6.55], [-2.0, -8.25, 8.45], [-0.07, -4.77, 8.39], [2.04, -5.92, 9.99], [-2.07, -5.92, 9.98], [0.07, -7.06, 11.57], [1.98, -3.59, 11.53], [0.0, -4.73, 13.67], [-2.05, -8.29, 13.67], [-2.05, -5.92, 15.77], [2.05, -5.92, 15.77], [-4.1, -7.1, 17.34], [0.0, -7.1, 17.34], [0.0, -4.73, 18.91], [-2.05, -8.29, 18.91], [2.05, -5.92, 21.02], [-2.05, -5.92, 21.02], [-0.02, -7.12, 23.09], [-4.07, -7.09, 23.11], [-2.04, -8.27, 24.67], [0.03, -4.71, 24.67], [2.04, -5.9, 26.21], [-2.04, -5.89, 26.25], [0.06, -6.93, 28.02], [-2.1, -3.58, 6.55], [-4.05, -4.7, 8.45], [4.03, -11.87, 8.39], [-0.01, -2.37, 9.99], [2.03, -13.03, 9.98], [-1.99, -3.51, 11.57], [6.08, -10.69, 11.53], [-2.05, -1.18, 13.67], [-4.1, -4.73, 13.67], [-4.1, -2.37, 15.77], [0.0, -2.37, 15.77], [-6.15, -3.55, 17.34], [-2.05, -3.55, 17.34], [-2.05, -1.18, 18.91], [-4.1, -4.73, 18.91], [0.0, -2.37, 21.02], [-4.1, -2.37, 21.02], [-2.08, -3.56, 23.09], [0.0, -14.14, 23.16], [-4.09, -4.73, 24.67], [4.1, -11.82, 24.73], [-0.01, -2.38, 26.21], [-4.06, -2.42, 26.28], [-1.93, -3.53, 28.04], [2.0, -10.69, 6.55], [0.05, -11.8, 8.45], [1.98, -8.32, 8.39], [4.09, -9.47, 9.99], [-0.02, -9.48, 9.98], [2.12, -10.61, 11.57], [4.03, -7.14, 11.53], [2.05, -8.29, 13.67], [0.0, -11.84, 13.67], [0.0, -9.47, 15.77], [4.1, -9.47, 15.77], [-2.05, -10.65, 17.34], [2.05, -10.65, 17.34], [2.05, -8.29, 18.91], [0.0, -11.84, 18.91], [4.1, -9.47, 21.02], [0.0, -9.47, 21.02], [1.98, -10.68, 23.15], [-2.0, -10.66, 23.16], [-0.03, -11.85, 24.7], [2.06, -8.28, 24.74], [4.02, -9.52, 26.28], [-0.01, -9.39, 26.31], [1.92, -10.75, 28.02], [-1.39, -6.39, 53.94], [0.66, -6.39, 52.7], [-0.37, -4.62, 51.48], [-1.39, -6.38, 48.84], [0.66, -6.38, 47.62], [-0.36, -4.61, 46.39], [-1.39, -6.38, 43.74], [0.66, -6.38, 42.51], [-0.36, -4.61, 41.28], [-1.39, -6.38, 38.63], [0.66, -6.38, 37.4], [-0.36, -4.61, 36.18], [-1.38, -6.4, 33.42], [0.68, -6.41, 32.22], [-0.34, -4.65, 30.95], [-1.39, -2.84, 53.94], [0.66, -2.84, 52.7], [-0.37, -1.06, 51.48], [-1.39, -2.83, 48.84], [0.66, -2.83, 47.62], [-0.36, -1.06, 46.39], [-1.39, -2.83, 43.74], [0.66, -2.83, 42.51], [-0.36, -1.06, 41.28], [-1.39, -2.83, 38.63], [0.66, -2.83, 37.4], [-0.36, -1.06, 36.18], [-1.37, -2.87, 33.42], [0.68, -2.86, 32.18], [-0.36, -1.07, 30.96], [1.68, -4.62, 53.94], [-2.42, -8.17, 52.7], [-3.44, -6.39, 51.48], [1.69, -4.61, 48.84], [-2.41, -8.16, 47.62], [-3.44, -6.38, 46.39], [1.69, -4.61, 43.74], [-2.41, -8.16, 42.51], [-3.44, -6.38, 41.28], [1.69, -4.61, 38.63], [-2.41, -8.16, 37.4], [-3.44, -6.38, 36.18], [1.69, -4.63, 33.42], [-2.4, -8.18, 32.21], [-3.42, -6.41, 30.94], [-4.47, -4.62, 53.94], [-2.42, -4.62, 52.7], [-3.44, -2.84, 51.48], [-4.46, -4.61, 48.84], [-2.41, -4.61, 47.62], [-3.44, -2.83, 46.39], [-4.46, -4.61, 43.74], [-2.41, -4.61, 42.51], [-3.44, -2.83, 41.28], [-4.46, -4.61, 38.63], [-2.41, -4.61, 37.4], [-3.44, -2.83, 36.18], [-4.44, -4.65, 33.42], [-2.4, -4.64, 32.18], [-3.45, -2.85, 30.97], [1.68, -11.72, 53.94], [3.73, -11.72, 52.7], [2.71, -9.94, 51.48], [1.69, -11.71, 48.84], [3.74, -11.71, 47.62], [2.71, -9.93, 46.39], [1.69, -11.71, 43.74], [3.74, -11.71, 42.51], [2.71, -9.93, 41.28], [1.69, -11.71, 38.63], [3.74, -11.71, 37.4], [2.71, -9.93, 36.18], [1.71, -11.76, 33.46], [3.75, -11.74, 32.22], [2.74, -9.94, 31.03], [1.68, -8.17, 53.94], [3.73, -8.17, 52.7], [2.71, -6.39, 51.48], [1.69, -8.16, 48.84], [3.74, -8.16, 47.62], [2.71, -6.38, 46.39], [1.69, -8.16, 43.74], [3.74, -8.16, 42.51], [2.71, -6.38, 41.28], [1.69, -8.16, 38.63], [3.74, -8.16, 37.4], [2.71, -6.38, 36.18], [1.7, -8.18, 33.47], [3.76, -8.18, 32.26], [2.73, -6.42, 30.99], [4.76, -9.94, 53.94], [0.66, -13.49, 52.7], [-0.37, -11.72, 51.48], [4.76, -9.93, 48.84], [0.66, -13.48, 47.62], [-0.36, -11.71, 46.39], [4.76, -9.93, 43.74], [0.66, -13.48, 42.51], [-0.36, -11.71, 41.28], [4.76, -9.93, 38.63], [0.66, -13.48, 37.4], [-0.36, -11.71, 36.18], [4.78, -9.97, 33.46], [0.67, -13.51, 32.22], [-0.35, -11.73, 31.01], [-1.39, -9.94, 53.94], [0.66, -9.94, 52.7], [-0.37, -8.17, 51.48], [-1.39, -9.93, 48.84], [0.66, -9.93, 47.62], [-0.36, -8.16, 46.39], [-1.39, -9.93, 43.74], [0.66, -9.93, 42.51], [-0.36, -8.16, 41.28], [-1.39, -9.93, 38.63], [0.66, -9.93, 37.4], [-0.36, -8.16, 36.18], [-1.37, -9.94, 33.47], [0.68, -9.97, 32.26], [-0.34, -8.22, 31.01]], "largest_force_eV_per_A": 0.033}, "notes_on_the_results": {"warnings": ["TlBiS₂'s bare levels, and so the dipole, are those of its partly filled plane, and may be far from a real surface's. So may the line-up, where the crystals hardly bond.", "Spin–orbit coupling may close or invert TlBiS₂'s gap, so its edges may be out by a few tenths of an eV.", "In r²SCAN's narrower gaps the two crystals' bands overlap, so charge that passes between them may make the offsets too small.", "The comparison with measurements had no search of the whole zone, and took every spin–orbit shift from r²SCAN, so it doesn't test how the edges of TlBiS₂ are found here."]}, "run_times": ["structure search with the learned potential PET-MAD and D3 (192 atoms): 235 s on 16 vCPUs (Intel Xeon).", "r²SCAN+rVV10 potentials and edges of a bulk crystal in our DFT code, 2 runs (3 to 4 atoms): 4 to 7 s each on 16 vCPUs (AMD EPYC, Intel Xeon).", "HSE06 band edges of a bulk crystal in our DFT code, 2 runs (3 to 4 atoms): 6 to 9 s each on 16 vCPUs (Intel Xeon).", "r²SCAN+rVV10 relaxation of a slab in our DFT code, 3 runs (72 to 192 atoms): 42 to 574 s each on 16 vCPUs (AMD EPYC).", "r²SCAN+rVV10 single point of a slab in our DFT code, 3 runs (72 to 192 atoms): 55 to 379 s each on 16 vCPUs (AMD EPYC, Intel Xeon).", "HSE06 band edges of TlBiS₂, at listed points and over the zone, in our DFT code (4 atoms): 13 s on 16 vCPUs (AMD EPYC).", "HSE06 band edges of TlBiS₂ over the zone, without and with spin–orbit coupling, each started from r²SCAN, in our DFT code (4 atoms): 46 s on 16 vCPUs (Intel Xeon).", "HSE06 band edges of PtS₂, at listed points and over the zone, in our DFT code (3 atoms): 11 s on 16 vCPUs (AMD EPYC)."]}